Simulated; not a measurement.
{"material": "I-42m Cu₂CdSiTe₄(001) on Fdd2 Sr₃P₄(100)", "family": "junctions of semiconductors and insulators", "design": {"substrate": "Sr3P4", "film": "Cu2CdSiTe4", "fit": 1}, "method": "One abrupt interface between two stoichiometric slabs in vacuum, at 0 K, with the film strained to the substrate. Indices are on the axes of each space group's standard setting. Each crystal was relaxed beforehand in r²SCAN+rVV10 in VASP. The learned potential PET-MAD ranked its faces and endings, and with D3 chose the arrangement, and but for magnetic metals and some other magnets set the film's thinning and inner displacements and each slab's far face, which DFT holds as they are. r²SCAN+rVV10 in our DFT code (PAW, 480 eV, dipole correction) relaxed up to 6 Å on each side of the interface, and the same atoms of each slab alone, for up to three pairs of endings. The values are those of the pair with the highest work of separation less the cost of its two cuts, which is the potential's less what the bare slabs gain in DFT. That pair's bare substrate is then looked up in a table, made once beforehand, of the slabs that this library's calculations relaxed for the same cut of that face. The lowest in the same cell and on the same k-mesh is taken, unless one on another mesh, or in a smaller cell that tiles this one, is clearly lower. Any with more paired anions is passed over. The table's slab is run as it stands, in this cell and on this k-mesh, and here it's 0.29 J/m² lower than the search's own. So the work of separation, the substrate's bare levels and the dipole are that slab's. The bare film is the search's own, and may not be its lowest. The film is then joined to that slab again, as it is wherever under 0.5 J/m² of work is left. On that build the new cell ends within 0.05 J/m² of the first, so the first is reported, with none of its values from that build. The field that carries the joined cell's band edges to the interface is still fitted with the search's own slab. Band edges are those of the unstrained bulk crystals in HSE06, plus any spin–orbit shift, lined up by the atoms' potentials in each slab's middle, and followed to the interface along any field there. The spin–orbit shifts of Sr₃P₄ and Cu₂CdSiTe₄ are from r²SCAN in VASP.", "check_against_measurements": {"summary": "The valence offsets were compared with published measurements on 103 pairs, whatever face was measured, and the conduction offsets on 40, many of them derived from measured gaps. They were 0.91 and 0.93 eV off (root mean square). Half of the valence offsets were within 0.38 eV, but 19 missed by over 1 eV, and the worst by 3.9 eV. Sorted afterwards, those with a face that is said to be made neutral by a partly filled plane, or with a warning of a field, did no better than predicting no change, and those with a gap of over 6 eV were about 1.2 eV off. The work and the dipole are unchecked. About a fifth of the library was added after this comparison: most of its magnets, ordered alloys and semimetals, every crystal of over 24 atoms, and those with Pr, Nd or a noble gas.", "properties": {"valence offset": {"bar": "missed, with a mean error in a change of 0.92 eV, against a bar of 0.35 and 1.76 for predicting no change", "least_change_taken_as_resolved": "0.95 eV"}, "conduction offset": {"bar": "missed, with a mean error in a change of 0.70 eV, against a bar of 0.35 and 1.42 for predicting no change", "least_change_taken_as_resolved": "0.95 eV"}}}, "known_limit": "Our DFT code often warns that a k-mesh, which is shifted off Γ, lacks the crystal's symmetry. For 107 bulk crystals with that warning, the HSE06 gaps were within 0.1 eV of VASP's. Its effect on the slabs is untested.", "warnings": ["Nothing tests how far the two crystals would react in time, or whether this interface could be grown. Other faces, endings or oxygen contents can give very different values."], "caution": "Some of these results are doubtful; see the notes after them.", "substrate": {"formula": "Sr3P4", "space_group": "Fdd2", "lattice_lengths_A": [14.271, 17.356, 5.837], "face": "(100)", "cells_in_the_ending": 1, "outer_planes_before_relaxing": "P, P at 1.1 Å, Sr₃ at 2.3 Å (the cut goes through a plane of P₂, and leaves it partly filled, with P)", "on_the_relaxed_bare_face": "each element's outermost atom lies at a depth of 0.0 Å for P and 0.8 Å for Sr", "hse06_gap_eV": 1.5, "r2scan_rvv10_gap_without_spin_orbit_coupling_eV": 1.08, "spin_orbit_coupling_included": true, "bare_ionisation_energy_eV": 4.83, "bare_electron_affinity_eV": 3.33}, "film": {"formula": "Cu2CdSiTe4", "space_group": "I-42m", "lattice_lengths_A": [6.119, 6.119, 11.788], "face": "(001)", "cells_in_the_ending": 1, "outer_planes_before_relaxing": "Cu, Te₂ at 1.4 Å, CdSi at 2.9 Å (the cut goes through a plane of Cu₂, and leaves it partly filled, with Cu)", "on_the_relaxed_bare_face": "each element's outermost atom lies at a depth of 0.0 Å for Cu, 0.0 Å for Te, 1.6 Å for Cd and 1.6 Å for Si", "note": "The lattice lengths are the unstrained crystal's, and the bare levels the strained film's.", "hse06_gap_eV": 1.14, "r2scan_rvv10_gap_without_spin_orbit_coupling_eV": 0.75, "spin_orbit_coupling_included": true, "bare_ionisation_energy_eV": 5.01, "bare_electron_affinity_eV": 3.87}, "fit": "4 cells of Cu₂CdSiTe₄(001) on 3 of Sr₃P₄(100), with [010] along [01-3], in 152.0 Å² and 275 atoms; the film is strained by +1.2% and +0.3% in the plane and −0.9% along its normal", "values": {"valence_offset_eV": 0.52, "conduction_offset_eV": 0.16, "work_of_separation_J_per_m2": 0.43, "shortest_distance_across_A": 2.22, "interface_dipole_eV": 0.7, "alignment": "staggered (type II), with the lower conduction edge in Sr₃P₄ and the higher valence edge in Cu₂CdSiTe₄"}, "standard_errors": {"valence_offset_eV": 0.21, "conduction_offset_eV": 0.21, "work_of_separation_J_per_m2": 0.02, "shortest_distance_across_A": 0.02, "interface_dipole_eV": 0.21}, "definitions": {"valence_offset_eV": "The film's valence edge less the substrate's.", "conduction_offset_eV": "The film's conduction edge less the substrate's.", "work_of_separation_J_per_m2": "The energy to part the interface into two relaxed slabs, with the film still strained.", "shortest_distance_across_A": "The shortest distance between an atom of the substrate and one of the film.", "interface_dipole_eV": "How far joining raises the film's levels against the substrate's, from where a common vacuum level puts them.", "standard_errors": "Rough allowances for tied endings or joined cells, a field in a slab, charge in r²SCAN's bands or a semimetal's gap on the k-mesh. They aren't statistical, and leave out the method's own error."}, "search": ["the learned potential PET-MAD, with D3's dispersion, relaxed 32 placings, and has a work of separation of 0.77 J/m² for this one, against its own bare slabs", "Sr₃P₄ ends, before relaxing and in one cell of its face, in P, P at 1.1 Å, Sr₃ at 2.3 Å (the cut goes through a plane of P₂, and leaves it partly filled, with P)", "Cu₂CdSiTe₄ ends, before relaxing and in one cell of its face, in Cu, Te₂ at 1.4 Å, CdSi at 2.9 Å (the cut goes through a plane of Cu₂, and leaves it partly filled, with Cu)"], "other_endings": [], "bonding": "shortest distance across 2.22 Å (Cu–P, the film's atom first); contacts within 1.17 times their covalent radii and 0.7 Å of both atoms' shortest: Cu–P 3.3 per nm² at 2.22–2.37 Å, Te–P 0.7 per nm² at 2.47 Å, Te–Sr 6.6 per nm² at 3.20–3.69 Å", "structure": {"cell_A": [[8.756, 8.678, 0.0], [-8.756, 8.678, 0.0], [0.0, 0.0, 61.44]], "symbols": "P P Sr Sr Sr P P P P Sr Sr Sr P P P P Sr Sr Sr P P P P Sr Sr Sr P P P P Sr Sr Sr P P P P Sr Sr Sr P P P P Sr Sr Sr P P P P Sr Sr Sr P P P P Sr Sr Sr P P P P Sr Sr Sr P P P P Sr Sr Sr P P P P Sr Sr Sr P P P P Sr Sr Sr P P P P Sr Sr Sr P P P P Sr Sr Sr P P P P Sr Sr Sr P P P P Sr Sr Sr P P P P Sr Sr Sr P P P P Sr Sr Sr P P P P Sr Sr Sr P P P P Sr Sr Sr P P Cu Te Te Cd Si Te Te Cu Cu Te Te Cd Si Te Te Cu Cu Te Te Cd Si Te Te Cu Cu Te Te Cd Si Te Te Cu Cu Te Te Cd Si Te Te Cu Cu Te Te Cd Si Te Te Cu Cu Te Te Cd Si Te Te Cu Cu Te Te Cd Si Te Te Cu Cu Te Te Cd Si Te Te Cu Cu Te Te Cd Si Te Te Cu Cu Te Te Cd Si Te Te Cu Cu Te Te Cd Si Te Te Cu Cu Te Te Cd Si Te Te Cu Cu Te Te Cd Si Te Te Cu Cu Te Te Cd Si Te Te Cu Cu Te Te Cd Si Te Te Cu", "substrate_atoms": 147, "positions_from_the_learned_potential_A": [[-0.32, 15.8, 6.79], [-3.41, 8.92, 7.93], [2.54, 11.53, 9.01], [-0.49, 8.12, 8.07], [-0.3, 14.68, 9.41], [3.1, 8.87, 10.18], [2.71, 14.35, 10.16], [-1.04, 10.28, 10.59], [1.38, 13.03, 11.36], [1.46, 10.08, 12.41], [4.33, 12.97, 12.47], [-7.23, 7.36, 12.48], [1.45, 13.0, 13.6], [-4.43, 7.34, 13.75], [2.86, 11.68, 14.7], [-5.85, 8.66, 14.86], [0.01, 11.6, 15.98], [2.9, 8.68, 16.01], [2.93, 14.44, 16.04], [-0.01, 8.7, 17.16], [-0.06, 14.35, 17.32], [1.4, 10.01, 18.27], [-4.39, 4.36, 18.43], [-1.45, 10.1, 19.55], [1.44, 13.02, 19.58], [-4.37, 7.26, 19.61], [4.37, 13.0, 20.73], [-7.35, 7.34, 20.89], [-0.06, 11.68, 21.84], [-2.93, 8.66, 22.0], [2.93, 11.6, 23.11], [-0.02, 8.68, 23.15], [0.01, 14.44, 23.18], [2.91, 8.7, 24.3], [2.86, 14.35, 24.46], [-1.51, 10.01, 25.41], [1.45, 13.04, 25.56], [1.4, 10.04, 26.58], [-4.36, 4.43, 26.75], [-7.19, 7.26, 26.8], [1.52, 13.0, 27.81], [-4.23, 7.27, 28.23], [2.95, 11.4, 28.74], [-5.75, 8.68, 29.09], [0.06, 11.69, 30.18], [2.73, 8.78, 30.58], [-5.13, 6.16, 31.07], [-0.11, 8.9, 31.09], [3.01, 12.0, 30.82], [2.6, 7.12, 6.79], [8.27, 8.92, 7.93], [-3.3, 11.53, 9.01], [-6.32, 8.12, 8.07], [2.62, 6.0, 9.41], [-2.73, 8.87, 10.18], [5.63, 5.67, 10.16], [-6.87, 10.28, 10.59], [4.3, 4.36, 11.36], [-4.38, 10.08, 12.41], [-1.5, 12.97, 12.47], [4.44, 7.36, 12.48], [-4.39, 13.0, 13.6], [7.24, 7.34, 13.75], [-2.97, 11.68, 14.7], [5.83, 8.66, 14.86], [2.93, 2.92, 15.98], [-2.94, 8.68, 16.01], [-2.91, 14.44, 16.04], [-5.85, 8.7, 17.16], [2.86, 5.68, 17.32], [-4.43, 10.01, 18.27], [-1.47, 13.04, 18.43], [-7.29, 10.1, 19.55], [4.36, 4.34, 19.58], [7.3, 7.26, 19.61], [-1.47, 13.0, 20.73], [4.32, 7.34, 20.89], [2.86, 3.0, 21.84], [-0.01, 17.34, 22.0], [-2.91, 11.6, 23.11], [-5.86, 8.68, 23.15], [2.93, 5.76, 23.18], [-2.93, 8.7, 24.3], [-2.97, 14.35, 24.46], [-7.35, 10.01, 25.41], [4.37, 4.36, 25.56], [-4.35, 10.08, 26.67], [-1.44, 13.08, 26.67], [4.38, 7.29, 26.8], [4.39, 4.35, 27.8], [-1.41, 15.85, 28.2], [-2.91, 11.76, 28.88], [5.89, 8.6, 29.14], [2.81, 3.06, 30.01], [-2.94, 9.14, 30.26], [5.6, 5.69, 30.44], [-5.92, 9.03, 31.36], [-4.55, 10.51, 32.28], [-3.23, 7.12, 6.79], [2.43, 8.92, 7.93], [-0.38, 2.86, 9.01], [5.35, 8.12, 8.07], [-3.22, 6.0, 9.41], [0.19, 0.19, 10.18], [-0.21, 5.67, 10.16], [4.8, 10.28, 10.59], [-1.54, 4.36, 11.36], [7.3, 10.08, 12.41], [1.42, 4.29, 12.47], [-1.39, 7.36, 12.48], [-1.47, 4.32, 13.6], [1.4, 7.34, 13.75], [-0.06, 3.0, 14.7], [-0.01, 8.66, 14.86], [-2.91, 2.92, 15.98], [8.73, 8.68, 16.01], [0.01, 5.76, 16.04], [5.83, 8.7, 17.16], [-2.97, 5.68, 17.32], [7.24, 10.01, 18.27], [1.45, 4.36, 18.43], [4.39, 10.1, 19.55], [-1.48, 4.34, 19.58], [1.47, 7.26, 19.61], [1.45, 4.32, 20.73], [-1.51, 7.34, 20.89], [-2.97, 3.0, 21.84], [2.91, 8.66, 22.0], [0.01, 2.92, 23.11], [5.82, 8.68, 23.15], [-2.91, 5.76, 23.18], [-0.01, 0.02, 24.3], [-0.06, 5.68, 24.46], [4.32, 10.01, 25.41], [-1.47, 4.36, 25.56], [7.29, 10.05, 26.68], [1.45, 4.4, 26.68], [-1.47, 7.26, 26.72], [-1.49, 4.3, 27.86], [1.49, 7.34, 28.0], [-0.04, 3.0, 28.92], [-0.05, 8.7, 28.89], [-2.77, 2.79, 30.44], [0.13, 0.14, 30.12], [-0.05, 5.91, 30.2], [5.6, 8.56, 31.35], [7.37, 9.38, 32.48], [1.94, 7.28, 54.64], [4.35, 7.52, 54.65], [-4.85, 11.39, 54.64], [4.13, 5.12, 53.1], [-0.24, 5.11, 53.02], [1.77, 5.13, 51.46], [-2.26, 13.79, 51.47], [1.95, 2.95, 50.12], [1.95, 7.29, 50.12], [-4.62, 11.8, 48.79], [4.14, 7.11, 48.79], [-0.25, 5.11, 47.2], [4.13, 5.12, 47.21], [-2.62, 13.8, 45.63], [2.13, 5.12, 45.63], [1.95, 7.29, 44.28], [1.95, 2.95, 44.28], [4.14, 7.46, 42.95], [-4.62, 11.45, 42.96], [4.13, 5.11, 41.36], [-0.25, 5.12, 41.37], [1.76, 5.12, 39.79], [-2.25, 13.8, 39.8], [1.95, 2.95, 38.44], [1.95, 7.29, 38.45], [-4.56, 11.71, 37.09], [4.16, 6.77, 36.99], [0.02, 13.89, 35.47], [4.12, 4.74, 35.15], [-2.21, 13.64, 33.74], [2.67, 5.68, 31.79], [6.79, 7.27, 32.89], [-2.44, 11.62, 54.64], [-0.03, 11.86, 54.65], [-0.47, 7.05, 54.64], [-0.25, 9.46, 53.1], [-4.62, 9.45, 53.02], [-2.6, 9.47, 51.46], [2.11, 9.45, 51.47], [-2.43, 7.29, 50.12], [-2.43, 11.63, 50.12], [-0.24, 7.46, 48.79], [-0.24, 11.45, 48.79], [-4.63, 9.45, 47.2], [-0.25, 9.46, 47.21], [1.76, 9.46, 45.63], [-2.25, 9.46, 45.63], [-2.43, 11.63, 44.28], [-2.43, 7.29, 44.28], [-0.24, 11.8, 42.95], [-0.24, 7.11, 42.96], [-0.25, 9.45, 41.36], [-4.62, 9.46, 41.37], [-2.62, 9.46, 39.79], [2.13, 9.46, 39.8], [-2.43, 7.29, 38.44], [-2.43, 11.63, 38.45], [-0.25, 7.36, 37.0], [-0.21, 11.5, 37.11], [3.92, 9.26, 35.82], [-0.21, 9.46, 35.57], [1.81, 9.34, 34.02], [-2.2, 9.61, 34.0], [2.24, 11.55, 32.86], [-2.44, 2.95, 54.64], [-0.03, 3.18, 54.65], [-0.47, 15.73, 54.64], [-0.25, 0.78, 53.1], [4.13, 9.45, 53.02], [6.15, 9.47, 51.46], [-6.64, 9.45, 51.47], [6.33, 7.29, 50.12], [-2.43, 2.95, 50.12], [-0.24, 16.14, 48.79], [-0.24, 2.77, 48.79], [4.13, 9.45, 47.2], [-0.25, 0.78, 47.21], [-7.0, 9.46, 45.63], [6.5, 9.46, 45.63], [-2.43, 2.95, 44.28], [6.33, 7.29, 44.28], [-0.24, 3.12, 42.95], [-0.24, 15.79, 42.96], [-0.25, 0.78, 41.36], [4.13, 9.46, 41.37], [6.13, 9.46, 39.79], [-6.63, 9.46, 39.8], [6.33, 7.29, 38.44], [-2.43, 2.95, 38.45], [-0.27, 16.27, 37.09], [-0.26, 3.15, 37.17], [-4.7, 9.41, 35.41], [-0.28, 1.1, 35.74], [-7.18, 10.04, 34.1], [6.29, 10.4, 34.47], [3.15, 3.61, 33.29], [-6.82, 7.28, 54.64], [-4.4, 7.52, 54.65], [3.9, 11.39, 54.64], [-4.62, 5.12, 53.1], [-0.24, 13.79, 53.02], [1.77, 13.81, 51.46], [-2.26, 5.11, 51.47], [1.95, 11.63, 50.12], [-6.81, 7.29, 50.12], [4.14, 11.8, 48.79], [-4.62, 7.11, 48.79], [-0.25, 13.79, 47.2], [-4.62, 5.12, 47.21], [-2.62, 5.12, 45.63], [2.13, 13.8, 45.63], [-6.8, 7.29, 44.28], [1.95, 11.63, 44.28], [-4.62, 7.46, 42.95], [4.14, 11.45, 42.96], [-4.63, 5.11, 41.36], [-0.25, 13.8, 41.37], [1.76, 13.8, 39.79], [-2.25, 5.12, 39.8], [1.95, 11.63, 38.44], [-6.81, 7.29, 38.45], [4.13, 11.75, 37.23], [-4.65, 7.14, 37.15], [-1.64, 5.26, 35.42], [-4.27, 5.08, 35.71], [-2.23, 5.34, 32.46], [2.5, 13.83, 34.05], [-1.42, 7.72, 32.48]], "relaxed_positions_A": [[-0.32, 15.8, 6.79], [-3.41, 8.92, 7.93], [2.54, 11.53, 9.01], [-0.49, 8.12, 8.07], [-0.3, 14.68, 9.41], [3.1, 8.87, 10.18], [2.71, 14.35, 10.16], [-1.04, 10.28, 10.59], [1.38, 13.03, 11.36], [1.46, 10.08, 12.41], [4.33, 12.97, 12.47], [-7.23, 7.36, 12.48], [1.45, 13.0, 13.6], [-4.43, 7.34, 13.75], [2.86, 11.68, 14.7], [-5.85, 8.66, 14.86], [0.01, 11.6, 15.98], [2.9, 8.68, 16.01], [2.93, 14.44, 16.04], [-0.01, 8.7, 17.16], [-0.06, 14.35, 17.32], [1.4, 10.01, 18.27], [-4.39, 4.36, 18.43], [-1.45, 10.1, 19.55], [1.44, 13.02, 19.58], [-4.37, 7.26, 19.61], [4.37, 13.0, 20.73], [-7.35, 7.34, 20.89], [-0.06, 11.68, 21.84], [-2.93, 8.66, 22.0], [2.93, 11.6, 23.11], [-0.02, 8.68, 23.15], [0.01, 14.44, 23.18], [2.91, 8.7, 24.3], [2.86, 14.35, 24.46], [-1.51, 10.01, 25.41], [1.45, 13.04, 25.56], [1.41, 10.05, 26.62], [-4.38, 4.42, 26.79], [-7.19, 7.26, 26.82], [1.51, 12.97, 27.82], [-4.27, 7.31, 28.2], [2.93, 11.4, 28.81], [-5.75, 8.71, 29.12], [0.07, 11.73, 30.23], [2.73, 8.78, 30.54], [-5.11, 6.21, 31.06], [-0.11, 8.94, 31.11], [2.99, 12.07, 30.9], [2.6, 7.12, 6.79], [8.27, 8.92, 7.93], [-3.3, 11.53, 9.01], [-6.32, 8.12, 8.07], [2.62, 6.0, 9.41], [-2.73, 8.87, 10.18], [5.63, 5.67, 10.16], [-6.87, 10.28, 10.59], [4.3, 4.36, 11.36], [-4.38, 10.08, 12.41], [-1.5, 12.97, 12.47], [4.44, 7.36, 12.48], [-4.39, 13.0, 13.6], [7.24, 7.34, 13.75], [-2.97, 11.68, 14.7], [5.83, 8.66, 14.86], [2.93, 2.92, 15.98], [-2.94, 8.68, 16.01], [-2.91, 14.44, 16.04], [-5.85, 8.7, 17.16], [2.86, 5.68, 17.32], [-4.43, 10.01, 18.27], [-1.47, 13.04, 18.43], [-7.29, 10.1, 19.55], [4.36, 4.34, 19.58], [7.3, 7.26, 19.61], [-1.47, 13.0, 20.73], [4.32, 7.34, 20.89], [2.86, 3.0, 21.84], [-0.01, 17.34, 22.0], [-2.91, 11.6, 23.11], [-5.86, 8.68, 23.15], [2.93, 5.76, 23.18], [-2.93, 8.7, 24.3], [-2.97, 14.35, 24.46], [-7.35, 10.01, 25.41], [4.37, 4.36, 25.56], [-4.33, 10.09, 26.7], [-1.46, 13.08, 26.7], [4.39, 7.29, 26.82], [4.37, 4.37, 27.82], [-1.42, 15.87, 28.2], [-2.93, 11.79, 28.92], [5.87, 8.64, 29.16], [2.8, 3.07, 30.02], [-2.93, 9.12, 30.26], [5.62, 5.73, 30.45], [-5.89, 9.05, 31.45], [-4.55, 10.57, 32.28], [-3.23, 7.12, 6.79], [2.43, 8.92, 7.93], [-0.38, 2.86, 9.01], [5.35, 8.12, 8.07], [-3.22, 6.0, 9.41], [0.19, 0.19, 10.18], [-0.21, 5.67, 10.16], [4.8, 10.28, 10.59], [-1.54, 4.36, 11.36], [7.3, 10.08, 12.41], [1.42, 4.29, 12.47], [-1.39, 7.36, 12.48], [-1.47, 4.32, 13.6], [1.4, 7.34, 13.75], [-0.06, 3.0, 14.7], [-0.01, 8.66, 14.86], [-2.91, 2.92, 15.98], [8.73, 8.68, 16.01], [0.01, 5.76, 16.04], [5.83, 8.7, 17.16], [-2.97, 5.68, 17.32], [7.24, 10.01, 18.27], [1.45, 4.36, 18.43], [4.39, 10.1, 19.55], [-1.48, 4.34, 19.58], [1.47, 7.26, 19.61], [1.45, 4.32, 20.73], [-1.51, 7.34, 20.89], [-2.97, 3.0, 21.84], [2.91, 8.66, 22.0], [0.01, 2.92, 23.11], [5.82, 8.68, 23.15], [-2.91, 5.76, 23.18], [-0.01, 0.02, 24.3], [-0.06, 5.68, 24.46], [4.32, 10.01, 25.41], [-1.47, 4.36, 25.56], [7.3, 10.06, 26.72], [1.43, 4.4, 26.7], [-1.46, 7.26, 26.73], [-1.51, 4.3, 27.88], [1.46, 7.35, 28.01], [-0.06, 3.02, 28.96], [-0.09, 8.72, 28.91], [-2.81, 2.81, 30.48], [0.13, 0.12, 30.16], [-0.04, 5.91, 30.21], [5.56, 8.6, 31.36], [7.34, 9.47, 32.45], [1.94, 7.28, 54.71], [4.35, 7.52, 54.72], [-4.85, 11.39, 54.71], [4.13, 5.12, 53.17], [-0.25, 5.11, 53.09], [1.77, 5.13, 51.53], [-2.26, 13.79, 51.54], [1.95, 2.95, 50.19], [1.95, 7.29, 50.19], [-4.62, 11.8, 48.86], [4.14, 7.11, 48.86], [-0.25, 5.11, 47.27], [4.13, 5.12, 47.28], [-2.62, 13.79, 45.7], [2.12, 5.12, 45.7], [1.95, 7.29, 44.35], [1.95, 2.95, 44.35], [4.14, 7.46, 43.02], [-4.62, 11.44, 43.03], [4.13, 5.11, 41.43], [-0.25, 5.12, 41.44], [1.76, 5.12, 39.86], [-2.25, 13.8, 39.87], [1.95, 2.95, 38.51], [1.95, 7.29, 38.51], [-4.56, 11.71, 37.17], [4.16, 6.76, 37.05], [0.06, 13.86, 35.49], [4.14, 4.75, 35.24], [-2.15, 13.71, 33.7], [2.69, 5.67, 31.86], [6.81, 7.37, 32.96], [-2.44, 11.62, 54.71], [-0.03, 11.86, 54.72], [-0.47, 7.05, 54.71], [-0.25, 9.46, 53.17], [-4.62, 9.45, 53.09], [-2.61, 9.47, 51.53], [2.11, 9.45, 51.54], [-2.43, 7.29, 50.19], [-2.43, 11.63, 50.19], [-0.24, 7.46, 48.86], [-0.24, 11.44, 48.86], [-4.63, 9.45, 47.27], [-0.25, 9.45, 47.28], [1.76, 9.45, 45.7], [-2.25, 9.46, 45.7], [-2.43, 11.63, 44.35], [-2.43, 7.29, 44.35], [-0.24, 11.8, 43.02], [-0.24, 7.11, 43.03], [-0.25, 9.45, 41.43], [-4.62, 9.45, 41.44], [-2.62, 9.45, 39.86], [2.12, 9.46, 39.87], [-2.43, 7.29, 38.51], [-2.43, 11.63, 38.51], [-0.26, 7.35, 37.04], [-0.22, 11.51, 37.17], [3.88, 9.24, 35.87], [-0.25, 9.47, 35.63], [1.77, 9.27, 34.07], [-2.25, 9.62, 34.06], [2.28, 11.45, 32.91], [-2.44, 2.94, 54.71], [-0.03, 3.18, 54.72], [-0.47, 15.73, 54.71], [-0.25, 0.78, 53.17], [4.13, 9.45, 53.09], [6.15, 9.47, 51.53], [-6.64, 9.45, 51.54], [6.33, 7.29, 50.19], [-2.43, 2.95, 50.19], [-0.24, 16.14, 48.86], [-0.24, 2.77, 48.86], [4.13, 9.45, 47.27], [-0.25, 0.78, 47.28], [-7.0, 9.45, 45.7], [6.5, 9.46, 45.7], [-2.43, 2.95, 44.35], [6.33, 7.29, 44.35], [-0.24, 3.12, 43.02], [-0.24, 15.78, 43.03], [-0.25, 0.77, 41.43], [4.13, 9.45, 41.44], [6.13, 9.45, 39.86], [-6.63, 9.46, 39.87], [6.33, 7.29, 38.51], [-2.43, 2.95, 38.51], [-0.26, 16.22, 37.14], [-0.27, 3.12, 37.21], [-4.69, 9.36, 35.57], [-0.24, 1.06, 35.79], [-7.1, 10.08, 34.18], [6.3, 10.31, 34.53], [3.21, 3.66, 33.37], [-6.82, 7.28, 54.71], [-4.4, 7.52, 54.72], [3.9, 11.39, 54.71], [-4.62, 5.12, 53.17], [-0.25, 13.79, 53.09], [1.77, 13.81, 51.53], [-2.26, 5.11, 51.54], [1.95, 11.63, 50.19], [-6.81, 7.29, 50.19], [4.14, 11.8, 48.86], [-4.62, 7.11, 48.86], [-0.25, 13.79, 47.27], [-4.62, 5.12, 47.28], [-2.62, 5.12, 45.7], [2.12, 13.8, 45.7], [-6.81, 7.29, 44.35], [1.95, 11.63, 44.35], [-4.62, 7.46, 43.02], [4.14, 11.44, 43.03], [-4.63, 5.11, 41.43], [-0.25, 13.79, 41.44], [1.76, 13.79, 39.86], [-2.25, 5.12, 39.87], [1.95, 11.63, 38.51], [-6.81, 7.29, 38.51], [4.13, 11.72, 37.28], [-4.65, 7.09, 37.25], [-1.66, 5.24, 35.43], [-4.25, 5.05, 35.76], [-2.24, 5.41, 32.48], [2.56, 13.76, 34.07], [-1.38, 7.75, 32.53]], "largest_force_eV_per_A": 0.03}, "notes_on_the_results": {"warnings": ["The slab of Sr₃P₄ carries a field, by which its levels are put 0.42 eV higher at the interface than in its middle. The values are less sure for that.", "Alone, the slab of Sr₃P₄ has states deep in its gap, as a face that isn't fully reconstructed does. Its bare levels, the dipole and the work may therefore be far from a real surface's, and so may the line-up where the crystals hardly bond.", "Cu₂CdSiTe₄'s bare levels, and so the dipole, are those of its partly filled plane, and may be far from a real surface's. So may the line-up, where the crystals hardly bond.", "The joined cell has rearranged, moving an atom of P in Sr₃P₄ by 3.1 Å and an atom of Te in Cu₂CdSiTe₄ by 2.3 Å, and another search could end elsewhere.", "The crystals have begun to react or mix, and the values include that. These atoms have lost at least half of their shortest bonds to their own crystal, and are bonded to the other: 1 Te of Cu₂CdSiTe₄ (from Si to Sr) and 1 Cu of Cu₂CdSiTe₄ (from Te to P).", "Alone, the slab of Sr₃P₄ has rearranged, moving an atom of P by 2.7 Å. Its bare levels are that slab's, and the work is measured against it.", "Alone, the slab of Cu₂CdSiTe₄ has rearranged, moving an atom of Cu by 2.4 Å. Its bare levels are that slab's, and the work is measured against it.", "The two joined cells are within 0.1 J/m² of each other, so either may form. The standard errors allow half of the differences between their values.", "The comparison with measurements had each search's own bare slabs and joined cell, so it doesn't test a work that is found this way."]}, "run_times": ["structure search with the learned potential PET-MAD and D3 (275 atoms): 811 s on 16 vCPUs (AMD EPYC).", "r²SCAN+rVV10 potentials and edges of a bulk crystal in our DFT code, 2 runs (8 to 14 atoms): 8 s each on 16 vCPUs (AMD EPYC).", "HSE06 band edges of a bulk crystal in our DFT code, 2 runs (8 to 14 atoms): 15 to 17 s each on 16 vCPUs (AMD EPYC).", "r²SCAN+rVV10 relaxation of a slab in our DFT code (275 atoms): 1,509 s on 60 vCPUs (Intel Xeon).", "r²SCAN+rVV10 single point of a slab in our DFT code (275 atoms): 406 s on 60 vCPUs (AMD EPYC).", "r²SCAN+rVV10 relaxation of a slab in our DFT code, 2 runs (128 to 147 atoms): 241 to 286 s each on 16 vCPUs (AMD EPYC).", "r²SCAN+rVV10 single point of a slab in our DFT code, 2 runs (128 to 147 atoms): 113 to 140 s each on 16 vCPUs (AMD EPYC).", "r²SCAN+rVV10 relaxation of a slab in our DFT code, with no result as it stopped with an error, 2 runs: 1,657 to 2,600 s each on 16 vCPUs (AMD EPYC, Intel Xeon).", "r²SCAN+rVV10 single point of a slab in our DFT code, with no result as it stopped with an error, 2 runs: 850 to 898 s each on 16 vCPUs (AMD EPYC).", "r²SCAN+rVV10 single point of the table's slab in our DFT code (147 atoms): 91 s on 16 vCPUs (Intel Xeon).", "r²SCAN+rVV10 single point of a slab in our DFT code, 2 runs (275 atoms): 716 to 736 s each on 16 vCPUs (Intel Xeon).", "r²SCAN+rVV10 single point of a slab in our DFT code, 2 runs (128 to 147 atoms): 109 to 524 s each on 8 vCPUs (Intel Xeon).", "potentials and band edges of a bulk crystal in our DFT code, in r²SCAN+rVV10, 2 runs (8 to 14 atoms): 9 to 15 s each on 16 vCPUs (Intel Xeon).", "search of a film's placings with the learned potential PET-MAD and D3 (275 atoms): 177 s on 16 vCPUs (AMD EPYC).", "r²SCAN+rVV10 relaxation of a slab in our DFT code (275 atoms): 1,667 s on 32 vCPUs (Intel Xeon).", "HSE06 band edges of Sr₃P₄, at listed points and over the zone, in our DFT code (14 atoms): 28 s on 16 vCPUs (AMD EPYC).", "HSE06 band edges of Cu₂CdSiTe₄, at listed points and over the zone, in our DFT code (8 atoms): 31 s on 16 vCPUs (Intel Xeon)."]}